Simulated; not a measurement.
{"series": "Core-level shifts of Sb in β-Si₃N₄", "what_changes": "its site, its partner and the charge", "about": "These values are gathered from the members' own records, and the series may have further members that aren't given here. A pair of members is compared in the methods that have both. The methods disagree on it if two put it in opposite orders, each by more than any stated margin, and it's otherwise too close to tell if one is within that margin. Signs are counted likewise. A percentage is null where the mean size is within the margin. Agreement between methods doesn't show that they're right.", "quantities": [{"quantity": "its Sb 3d shift, against the line of Sb_Si(+1) in the same crystal, in eV", "methods_and_checks": ["Each is a ΔSCF shift in VASP, with a whole core hole, on r²SCAN's structure in a cell of 168 sites, and is positive for a higher binding energy. A small v is a vacancy. This method missed its lab check: r²SCAN's shifts of hosts' atoms were a mean 56% off those measured for the same bonds at surfaces, at interfaces and in films, mostly too large at charged defects and too small at neutral ones, and its shifts of guests were 89% off. That of Si–H in silicon had the wrong sign, and no metal's line was checked."], "members": [{"member": "Sb_N(+2)", "note": "The Sb has 5 N at 2.33 to 3.00 Å and 3 Si at 2.36 Å. The site of N that holds Sb is of kind 2 of 2, which has 3 Si at 1.73 Å in the perfect crystal.", "r²SCAN": -1.91, "HSE06": -1.9, "PBEsol": -1.8}, {"member": "Sb_N(-2)", "note": "The Sb has 5 Si at 2.37 to 2.99 Å and 4 N at 2.71 to 2.99 Å. The empty site of N is of kind 1 of 2, which has 3 Si at 1.73 to 1.74 Å in the perfect crystal.", "r²SCAN": -5.77, "HSE06": -5.85, "PBEsol": -5.42}, {"member": "Sb_N(0)", "note": "The Sb has 4 Si at 2.34 to 2.91 Å and 4 N at 2.83 to 2.88 Å. The empty site of N is of kind 1 of 2, which has 3 Si at 1.73 to 1.74 Å in the perfect crystal.", "r²SCAN": -4.39, "HSE06": -4.47, "PBEsol": -4.11}, {"member": "Sb_Si(-1)", "note": "The Sb has 4 N at 2.04 to 2.53 Å.", "r²SCAN": -2.58, "HSE06": -2.61, "PBEsol": -2.47}], "agreement": {"margin": 0.1, "all methods": {"on_each_member's_sign": {"agree": 4, "disagree": 0}, "on_each_pair's_order": {"agree": 6, "disagree": 0}}, "HSE06 against r²SCAN": {"on_each_member's_sign": {"agree": 4, "disagree": 0}, "on_each_pair's_order": {"agree": 6, "disagree": 0}, "mean_difference": -0.045, "mean_absolute_difference_as_percent_of_the_mean_size": 1.4, "mean_absolute_difference_in_changes_between_members_as_percent_of_their_mean_size": 2.4}, "PBEsol against r²SCAN": {"on_each_member's_sign": {"agree": 4, "disagree": 0}, "on_each_pair's_order": {"agree": 6, "disagree": 0}, "mean_difference": 0.212, "mean_absolute_difference_as_percent_of_the_mean_size": 5.8, "mean_absolute_difference_in_changes_between_members_as_percent_of_their_mean_size": 6.6}}}]}